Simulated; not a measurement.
{"property": "local vibrational modes of a defect", "host": "In₀.₅Ga₀.₅As, with In and Ga in alternate (001) planes (the real alloy is mostly random)", "formula": "InGaAs2", "defect": "Be on a site of Ga paired with S on a site of As", "symbol": "Be_Ga–S_As", "charge": "0", "space_group_of_the_host": "P-4m2", "series": ["Local modes of Be on a site of Ga paired with another defect, in In₀.₅Ga₀.₅As, with In and Ga in alternate (001) planes (the real alloy is mostly random)", "Local modes of Be_Ga–S_As in In₀.₅Ga₀.₅As, with In and Ga in alternate (001) planes (the real alloy is mostly random), by charge", "Local modes of Be_Ga–S_As(0) across hosts"], "method": "Every value is calculated by DFT, and not measured, in the plane-wave PAW program VASP 6.6.1, and is in the meta-GGA r²SCAN unless it's under another method's name. The cell has 64 sites, on the lattice of r²SCAN in our DFT code, with a shifted 2×2×2 k-mesh, a cutoff of 500 eV and the PAW files As_GW, Be, Ga_d_GW, In_d and S_GW. Each run began with a rough one in PBEsol. The form and spin that it starts from were the lowest at this charge in HSE06, in a search of many sites, shapes and spins in our DFT code, on an earlier build, in which this charge is stable for some Fermi levels. That leaves out states whose carrier spreads into the host's bands. Such a search misses a lower form in about 4% of cases. r²SCAN relaxed that start, and moved each light atom (Be#1 and S#2) by ±0.02 Å along three axes. The other force constants began as the perfect supercell's in r²SCAN, with guessed springs for new bonds. Those that a local mode needs were then calculated, by further moves along it, until at least 95% of it lay along calculated moves. That analysis is by our own code. To compare methods, r²SCAN, the screened hybrid HSE06 and the GGAs PBEsol and RPBE were each set to relax the defect in a cell of 64 sites with one k-point, and to move it there along the highest of those modes, up to three (only the highest of a degenerate set), allowing for a small change in their shape. All keep that one lattice. Each method's own would change its values. There is no dispersion term, spin–orbit coupling, temperature or zero-point expansion of the lattice.", "lab_check": "For modes of heavier atoms, r²SCAN passed a check against 45 measured lines in semiconductors, with none in an oxide. It found no mode for one. Its harmonic values of the rest were 2.0% off on average and 9% at worst, and its changes between defects in one host were 8% off, with the right sign in 269 of the 270 that were over 3%. HSE06 was about 2% off, and PBEsol and RPBE 3 to 4% too low. Over both H and heavier atoms, 45 isotope shifts were 4.6% off. Most of the measured lines were read in abstracts, reviews and tables, and no mode in a gap of the host's bands was among them.", "known_error": "No larger cell was tried in this host. In silicon, a cell of this size with this k-mesh mostly gave wavenumbers up to 3% lower than one of 216 sites, and another structure for H beside Pt or Ag. Harder PAW files at 950 eV changed 115 defects' modes by 0.5% on average and 7% at most. Moving every atom changed three defects' by at most 0.2%. A mode near a band's edge can count as local in one cell and not in another, and one can be missed if it's weakly localised, above all in a gap, or if it lies mostly on a displaced neighbour. Under 1,000 cm⁻¹ HSE06's values, which come from its forces, are now and then rough. ", "definitions": "A local mode here lies outside the perfect crystal's phonon bands (over 1% above their top, or in a gap and 2.5% clear of them), and has at least 30% of its kinetic energy on the light atoms and their neighbours. The defect's other atoms may have modes of their own, which are given apart, and only where they were calculated and lie over 2% above the bands. The point group is that of the atoms within about 3 Å of the defect, to 0.05 Å. Modes that it makes degenerate are given as one, at their mean, since the cell's shape and its k-points can split them, and can lower the point group too. Wavenumbers are harmonic unless they're called anharmonic, and are for each element's commonest isotope. Whether a mode shows in infrared absorption or Raman scattering isn't calculated. A light atom's force constants and own wavenumbers are with every other atom held, along its three principal axes, and aren't lines of a spectrum. Its quartiles are those of the wavenumbers among which its kinetic energy along that axis is shared once all atoms move. Inside the host's bands these are rough, since they rest mostly on the perfect crystal's force constants, and are no sharp lines. A small v is a vacancy.", "notes": ["The perfect host's force constants were partly calculated with the PAW file In_d_GW in place of In_d."], "structure_in_r²SCAN": {"shape": "One Be lies on a 4-fold site of Ga, with 1 S at 2.32 Å and 3 As at 2.33 Å. One S lies on a 4-fold site of As, with 1 Be at 2.32 Å, 1 Ga at 2.53 Å and 2 In at 2.65 Å. Those two atoms are 2.32 Å apart.", "point_group": "Cs", "atoms_Å": {"Be#1": "0.000 0.000 0.000", "S#2": "-1.945 0.001 -1.267", "As#3": "0.043 -1.936 1.291", "As#4": "0.043 1.938 1.289", "As#5": "1.980 0.001 -1.238", "Ga#6": "-4.093 0.001 0.062", "In#7": "-2.004 -2.071 -2.913", "In#8": "-2.004 2.074 -2.913"}, "largest_force_left_eV/Å": 0.008}, "electrons_in_r²SCAN": {"net_spin_μB": 0, "least_gap_within_one_spin_at_the_k_point_eV": 1.39, "energies_of_other_net_spins_above_it_unrelaxed_with_64_sites_and_one_k_point_eV": {"2 μB": 1.35}}, "top_of_the_host's_phonon_bands_in_r²SCAN": "267 cm⁻¹, from the force constants of a perfect cell of 216 sites. Those lack the long-range field of the longest longitudinal optical waves, which may lie higher, or in a gap. Without that field a gap among the optical bands can also close, and a mode in it then isn't listed.", "local_modes": [{"r²SCAN_wavenumber_cm⁻¹": 437, "degeneracy": 1, "lies": "63% above the host's phonon bands", "shares_of_its_kinetic_energy": {"Be#1": 0.93, "As#3": 0.03, "As#4": 0.03}, "moves_for_a_longest_of_1": {"Be#1": "0.00 -1.00 0.00", "S#2": "0.00 0.05 0.00", "As#3": "0.00 0.05 -0.02", "As#4": "0.00 0.05 0.02"}, "changes_of_bonds_with_those_moves": {"Be#1–As#3": -0.89, "Be#1–As#4": 0.89}, "direction_of_Be#1's_move": "90° from the c axis", "by_method_with_64_sites_and_one_k_point_cm⁻¹": {"r²SCAN": 424, "HSE06": 455, "PBEsol": 447, "RPBE": 438}, "methods'_range_as_%_of_their_mean": 7.1}, {"r²SCAN_wavenumber_cm⁻¹": 428, "degeneracy": 1, "lies": "60% above the host's phonon bands", "shares_of_its_kinetic_energy": {"Be#1": 0.93, "As#5": 0.03}, "moves_for_a_longest_of_1": {"Be#1": "-0.54 0.00 0.84", "S#2": "0.03 0.00 -0.05", "As#5": "0.04 0.00 -0.04"}, "changes_of_bonds_with_those_moves": {"Be#1–As#3": -0.49, "Be#1–As#4": -0.49, "Be#1–As#5": 0.96}, "direction_of_Be#1's_move": "32° from the c axis", "by_method_with_64_sites_and_one_k_point_cm⁻¹": {"r²SCAN": 444, "HSE06": 432, "PBEsol": 417, "RPBE": 459}, "methods'_range_as_%_of_their_mean": 9.6}, {"r²SCAN_wavenumber_cm⁻¹": 324, "degeneracy": 1, "lies": "21% above the host's phonon bands", "shares_of_its_kinetic_energy": {"Be#1": 0.85, "As#5": 0.04, "As#3": 0.03, "As#4": 0.03}, "moves_for_a_longest_of_1": {"Be#1": "0.85 0.00 0.53", "As#3": "-0.03 0.03 -0.05", "As#4": "-0.03 -0.03 -0.05", "As#5": "-0.08 0.00 0.01"}, "changes_of_bonds_with_those_moves": {"Be#1–S#2": 1.0, "Be#1–As#3": -0.36, "Be#1–As#4": -0.36, "Be#1–As#5": -0.51}, "direction_of_Be#1's_move": "58° from the c axis", "by_method_with_64_sites_and_one_k_point_cm⁻¹": {"r²SCAN": 318, "HSE06": 341, "PBEsol": 355, "RPBE": 394}, "methods'_range_as_%_of_their_mean": 21.6}], "light_atoms_in_r²SCAN": [{"atom": "Be#1", "neighbours_Å": {"S#2": 2.321, "As#3": 2.328, "As#4": 2.328, "As#5": 2.335}, "principal_axes": [{"axis": "0.00 -1.00 0.00", "force_constant_eV/Å²": 5.93, "own_wavenumber_cm⁻¹": 423, "quartiles_cm⁻¹": [440, 440, 440]}, {"axis": "-0.54 0.00 0.84", "force_constant_eV/Å²": 5.68, "own_wavenumber_cm⁻¹": 414, "quartiles_cm⁻¹": [430, 430, 430]}, {"axis": "0.84 0.00 0.54", "force_constant_eV/Å²": 3.11, "own_wavenumber_cm⁻¹": 306, "quartiles_cm⁻¹": [320, 320, 320]}]}, {"atom": "S#2", "neighbours_Å": {"Be#1": 2.321, "Ga#6": 2.525, "In#7": 2.647, "In#8": 2.647}, "principal_axes": [{"axis": "0.00 1.00 0.00", "force_constant_eV/Å²": 6.9, "own_wavenumber_cm⁻¹": 242, "quartiles_cm⁻¹": [230, 250, 260]}, {"axis": "0.13 0.00 -0.99", "force_constant_eV/Å²": 6.0, "own_wavenumber_cm⁻¹": 226, "quartiles_cm⁻¹": [220, 230, 240]}, {"axis": "0.99 0.00 0.13", "force_constant_eV/Å²": 4.45, "own_wavenumber_cm⁻¹": 195, "quartiles_cm⁻¹": [190, 190, 200]}]}], "bonds_by_method_with_64_sites_and_one_k_point_Å": {"Be#1–S#2": {"r²SCAN": 2.323, "HSE06": 2.321, "PBEsol": 2.266, "RPBE": 2.234}}, "host_crystal": {"primitive_cell_Å": ["4.1530 0.0000 0.0000", "0.0000 4.1530 0.0000", "0.0000 0.0000 5.9224"], "supercell_matrices": {"64 sites": [[2, -2, 0], [2, 2, 0], [0, 0, 2]]}}, "run_times": ["r²SCAN relaxation, force constants and local modes, in VASP, in the small cell, on a 2×2×2 k-mesh (64 atoms): 4,483 s on 32 vCPUs (AMD EPYC).", "r²SCAN relaxation and displacements, in VASP, in the small cell (64 atoms): 1,414 s on 16 vCPUs (AMD EPYC).", "HSE06 relaxation and displacements, in VASP, in the small cell (64 atoms): 2,179 s on 32 vCPUs (AMD EPYC).", "PBEsol relaxation and displacements, in VASP, in the small cell (64 atoms): 518 s on 16 vCPUs (Intel Xeon).", "RPBE relaxation and displacements, in VASP, in the small cell (64 atoms): 914 s on 16 vCPUs (AMD EPYC).", "r²SCAN single point at another spin, in VASP, in the small cell (64 atoms): 108 s on 32 vCPUs (Intel Xeon)."]}